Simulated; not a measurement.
{"material": "C2/m ZnV₂O₆(10-1) on I4/mcm TlInTe₂(100)", "family": "junctions of semiconductors and insulators", "design": {"substrate": "TlInTe2", "film": "ZnV2O6", "fit": 1}, "method": "One abrupt interface between two stoichiometric slabs in vacuum, at 0 K, with the film strained to the substrate. Indices are on the axes of each space group's standard setting. Each crystal was relaxed beforehand in r²SCAN+rVV10 in VASP. The learned potential PET-MAD ranked its faces and endings, and with D3 chose the arrangement, and but for magnetic metals and some other magnets set the film's thinning and inner displacements and each slab's far face, which DFT holds as they are. r²SCAN+rVV10 in our DFT code (PAW, 480 eV, dipole correction) relaxed up to 6 Å on each side of the interface, and the same atoms of each slab alone, for up to three pairs of endings. The values are those of the pair with the highest work of separation less the cost of its two cuts, which is the potential's less what the bare slabs gain in DFT. Band edges are those of the unstrained bulk crystals in HSE06, plus any spin–orbit shift from r²SCAN in VASP, lined up by the atoms' potentials in each slab's middle, and followed to the interface along any field there.", "check_against_measurements": {"summary": "The valence offsets were compared with published measurements on 103 pairs, whatever face was measured, and the conduction offsets on 40, many of them derived from measured gaps. They were 0.91 and 0.93 eV off (root mean square). Half of the valence offsets were within 0.38 eV, but 19 missed by over 1 eV, and the worst by 3.9 eV. Sorted afterwards, those with a face that is said to be made neutral by a partly filled plane, or with a warning of a field, did no better than predicting no change, and those with a gap of over 6 eV were about 1.2 eV off. The work and the dipole are unchecked. About a fifth of the library was added after this comparison: most of its magnets, ordered alloys and semimetals, every crystal of over 24 atoms, and those with Pr, Nd or a noble gas.", "properties": {"valence offset": {"bar": "missed, with a mean error in a change of 0.92 eV, against a bar of 0.35 and 1.76 for predicting no change", "least_change_taken_as_resolved": "0.95 eV"}, "conduction offset": {"bar": "missed, with a mean error in a change of 0.70 eV, against a bar of 0.35 and 1.42 for predicting no change", "least_change_taken_as_resolved": "0.95 eV"}}}, "known_limit": "Our DFT code often warns that a k-mesh, which is shifted off Γ, lacks the crystal's symmetry. For 107 bulk crystals with that warning, the HSE06 gaps were within 0.1 eV of VASP's. Its effect on the slabs is untested.", "warnings": ["Spin–orbit coupling may close or invert TlInTe₂'s gap, which these edges don't allow for, so they may be out by a few tenths of an eV.", "Nothing tests how far the two crystals would react in time, or whether this interface could be grown. Other faces, endings or oxygen contents can give very different values."], "caution": "Some of these results are doubtful; see the notes after them.", "substrate": {"formula": "TlInTe2", "space_group": "I4/mcm", "lattice_lengths_A": [8.534, 8.534, 7.23], "face": "(100)", "cells_in_the_ending": 1, "outer_planes_before_relaxing": "Te₂, Tl₂In₂ at 1.5 Å", "on_the_relaxed_bare_face": "each element's outermost atom lies at a depth of 0.0 Å for Te, 1.5 Å for In and 1.7 Å for Tl", "hse06_gap_eV": 0.91, "r2scan_rvv10_gap_without_spin_orbit_coupling_eV": 0.71, "spin_orbit_coupling_included": true, "bare_ionisation_energy_eV": 5.5, "bare_electron_affinity_eV": 4.58}, "film": {"formula": "ZnV2O6", "space_group": "C2/m", "lattice_lengths_A": [9.21, 3.495, 6.505], "face": "(10-1)", "cells_in_the_ending": 1, "outer_planes_before_relaxing": "O, O at 0.4 Å, VO at 0.9 Å, ZnV at 1.3 Å", "on_the_relaxed_bare_face": "each element's outermost atom lies at a depth of 0.0 Å for O, 0.7 Å for V and 1.2 Å for Zn", "note": "The lattice lengths are the unstrained crystal's, and the bare levels the strained film's.", "hse06_gap_eV": 3.58, "r2scan_rvv10_gap_without_spin_orbit_coupling_eV": 2.41, "spin_orbit_coupling_included": true, "bare_ionisation_energy_eV": 8.43, "bare_electron_affinity_eV": 4.85}, "fit": "2 cells of ZnV₂O₆(10-1) on 1 of TlInTe₂(100), with [010] along [001], in 61.7 Å² and 156 atoms; the film is strained by +3.4% and −4.9% in the plane and −0.6% along its normal", "values": {"valence_offset_eV": -2.73, "conduction_offset_eV": -0.06, "work_of_separation_J_per_m2": 0.35, "shortest_distance_across_A": 2.63, "interface_dipole_eV": 0.21, "alignment": "between types I and II, as the two conduction edges are nearly level"}, "standard_errors": {}, "definitions": {"valence_offset_eV": "The film's valence edge less the substrate's.", "conduction_offset_eV": "The film's conduction edge less the substrate's.", "work_of_separation_J_per_m2": "The energy to part the interface into two relaxed slabs, with the film still strained.", "shortest_distance_across_A": "The shortest distance between an atom of the substrate and one of the film.", "interface_dipole_eV": "How far joining raises the film's levels against the substrate's, from where a common vacuum level puts them."}, "search": ["the learned potential PET-MAD, with D3's dispersion, relaxed 32 placings, and has a work of separation of 0.36 J/m² for this one", "TlInTe₂ ends, before relaxing and in one cell of its face, in Te₂, Tl₂In₂ at 1.5 Å", "ZnV₂O₆ ends, before relaxing and in one cell of its face, in O, O at 0.4 Å, VO at 0.9 Å, ZnV at 1.3 Å"], "other_endings": [], "bonding": "shortest distance across 2.63 Å (O–Tl, the film's atom first); contacts within 1.17 times their covalent radii and 0.7 Å of both atoms' shortest: Zn–Te 1.6 per nm² at 2.82 Å, V–Te 1.6 per nm² at 3.20 Å", "structure": {"cell_A": [[7.23, 0.0, 0.0], [0.0, 8.534, 0.0], [0.0, 0.0, 57.6]], "symbols": "Te Te Tl Tl In In Te Te Te Te Tl Tl In In Te Te Te Te Tl Tl In In Te Te Te Te Tl Tl In In Te Te Te Te Tl Tl In In Te Te Te Te Tl Tl In In Te Te O O O V Zn V O O O O O O V Zn V O O O O O O V Zn V O O O O O O V Zn V O O O O O O V Zn V O O O O O O V Zn V O O O O O O V Zn V O O O O O O V Zn V O O O O O O V Zn V O O O O O O V Zn V O O O O O O V Zn V O O O O O O V Zn V O O O", "substrate_atoms": 48, "positions_from_the_learned_potential_A": [[3.61, 6.98, 6.92], [7.22, 1.57, 6.91], [1.81, 4.28, 8.64], [5.42, 4.25, 8.63], [1.8, 0.01, 8.38], [5.42, 0.0, 8.38], [3.61, 1.52, 9.98], [7.23, 7.03, 9.98], [7.23, 2.72, 11.26], [3.62, 5.81, 11.26], [5.42, 0.0, 12.79], [1.81, 0.0, 12.79], [5.42, 4.27, 12.79], [1.81, 4.27, 12.79], [0.0, 5.81, 14.33], [3.62, 2.73, 14.33], [3.62, 7.0, 15.51], [0.0, 1.54, 15.51], [1.81, 4.27, 17.05], [5.42, 4.27, 17.05], [1.81, 8.53, 17.05], [5.42, 0.0, 17.05], [3.62, 1.54, 18.59], [0.0, 7.0, 18.59], [7.23, 2.73, 19.78], [3.62, 5.81, 19.78], [5.42, 0.0, 21.32], [1.81, 0.0, 21.32], [5.42, 4.27, 21.32], [1.81, 4.27, 21.32], [0.0, 5.81, 22.86], [3.62, 2.73, 22.86], [3.62, 7.0, 24.05], [0.0, 1.54, 24.05], [1.81, 4.27, 25.59], [5.42, 4.27, 25.59], [1.81, 8.53, 25.59], [5.42, 0.0, 25.59], [3.61, 1.54, 27.1], [0.01, 7.04, 27.12], [7.09, 2.62, 28.44], [3.65, 5.75, 28.25], [6.45, 0.76, 31.56], [2.28, 8.47, 29.81], [5.35, 4.27, 29.97], [1.75, 4.27, 29.69], [0.05, 5.98, 31.06], [3.4, 2.97, 31.57], [3.19, 6.74, 50.69], [5.07, 0.09, 50.45], [2.81, 4.18, 50.11], [3.06, 8.53, 49.94], [5.19, 2.63, 49.53], [2.99, 5.65, 49.4], [3.39, 1.74, 49.74], [4.82, 5.78, 48.86], [3.01, 7.88, 48.42], [1.25, 3.31, 47.71], [3.03, 5.29, 47.36], [1.22, 0.85, 46.86], [1.23, 5.39, 46.85], [3.02, 8.15, 46.53], [4.81, 2.39, 46.28], [4.84, 6.92, 46.24], [3.03, 2.49, 45.81], [4.84, 4.46, 45.41], [3.03, 0.02, 44.66], [4.84, 2.0, 44.27], [3.03, 6.11, 43.84], [3.03, 2.12, 43.78], [4.84, 4.88, 43.51], [3.03, 7.64, 43.23], [3.03, 3.64, 43.17], [4.84, 7.76, 42.75], [3.03, 1.2, 42.35], [1.22, 5.3, 41.61], [3.03, 7.28, 41.21], [1.22, 2.86, 40.78], [1.23, 7.39, 40.73], [3.03, 1.62, 40.45], [4.84, 4.38, 40.17], [4.84, 0.38, 40.11], [3.03, 4.5, 39.69], [4.84, 6.48, 39.29], [3.03, 2.04, 38.55], [4.84, 4.01, 38.13], [3.01, 8.15, 37.67], [3.04, 4.12, 37.66], [4.86, 6.89, 37.46], [3.02, 1.16, 37.1], [3.03, 5.67, 37.12], [4.83, 1.21, 36.59], [3.02, 3.23, 36.2], [1.44, 7.18, 35.53], [3.02, 0.9, 34.96], [1.14, 4.73, 34.28], [1.17, 0.81, 34.57], [2.98, 3.89, 34.3], [4.93, 6.47, 34.13], [5.24, 2.22, 33.88], [3.01, 6.37, 33.48], [4.79, 8.25, 33.26], [6.81, 6.74, 50.69], [1.45, 0.09, 50.45], [6.43, 4.18, 50.11], [6.67, 8.53, 49.94], [1.58, 2.63, 49.53], [6.6, 5.65, 49.4], [7.0, 1.74, 49.74], [1.2, 5.78, 48.86], [6.63, 7.88, 48.42], [4.86, 3.31, 47.71], [6.64, 5.29, 47.36], [4.84, 0.85, 46.86], [4.84, 5.39, 46.85], [6.64, 8.15, 46.53], [1.2, 2.39, 46.28], [1.22, 6.92, 46.24], [6.64, 2.49, 45.81], [1.22, 4.46, 45.41], [6.64, 0.02, 44.66], [1.22, 2.0, 44.27], [6.64, 6.11, 43.84], [6.65, 2.12, 43.78], [1.22, 4.88, 43.51], [6.64, 7.64, 43.23], [6.65, 3.64, 43.17], [1.22, 7.76, 42.75], [6.64, 1.2, 42.35], [4.84, 5.3, 41.61], [6.65, 7.28, 41.21], [4.84, 2.86, 40.78], [4.84, 7.39, 40.73], [6.65, 1.62, 40.45], [1.22, 4.38, 40.17], [1.22, 0.38, 40.11], [6.64, 4.5, 39.69], [1.22, 6.48, 39.29], [6.64, 2.04, 38.55], [1.22, 4.0, 38.14], [6.67, 8.1, 37.74], [6.66, 4.12, 37.68], [1.22, 6.88, 37.42], [6.65, 1.11, 37.13], [6.66, 5.65, 37.05], [1.21, 1.22, 36.58], [6.64, 3.15, 36.27], [4.7, 7.22, 35.6], [6.65, 0.52, 35.15], [4.81, 4.72, 34.29], [4.86, 0.8, 34.62], [6.62, 3.74, 34.41], [1.39, 6.46, 34.02], [0.87, 2.24, 33.82], [6.58, 6.5, 33.88], [1.14, 8.26, 33.23]], "relaxed_positions_A": [[3.61, 6.98, 6.92], [7.22, 1.57, 6.91], [1.81, 4.28, 8.64], [5.42, 4.25, 8.63], [1.8, 0.01, 8.38], [5.42, 0.0, 8.38], [3.61, 1.52, 9.98], [7.23, 7.03, 9.98], [7.23, 2.72, 11.26], [3.62, 5.81, 11.26], [5.42, 0.0, 12.79], [1.81, 0.0, 12.79], [5.42, 4.27, 12.79], [1.81, 4.27, 12.79], [0.0, 5.81, 14.33], [3.62, 2.73, 14.33], [3.62, 7.0, 15.51], [0.0, 1.54, 15.51], [1.81, 4.27, 17.05], [5.42, 4.27, 17.05], [1.81, 8.53, 17.05], [5.42, 0.0, 17.05], [3.62, 1.54, 18.59], [0.0, 7.0, 18.59], [7.23, 2.73, 19.78], [3.62, 5.81, 19.78], [5.42, 0.0, 21.32], [1.81, 0.0, 21.32], [5.42, 4.27, 21.32], [1.81, 4.27, 21.32], [0.0, 5.81, 22.86], [3.62, 2.73, 22.86], [3.62, 7.0, 24.05], [0.0, 1.54, 24.05], [1.81, 4.27, 25.59], [5.42, 4.27, 25.59], [1.81, 8.53, 25.59], [5.42, 0.0, 25.59], [3.6, 1.54, 27.14], [0.02, 7.02, 27.14], [7.07, 2.64, 28.41], [3.67, 5.77, 28.3], [6.51, 0.76, 31.54], [2.09, 8.43, 29.6], [5.34, 4.26, 30.01], [1.76, 4.25, 29.67], [0.09, 5.94, 31.1], [3.36, 2.88, 31.57], [3.19, 6.77, 50.66], [5.06, 0.12, 50.42], [2.8, 4.21, 50.08], [3.05, 8.56, 49.92], [5.19, 2.66, 49.5], [2.98, 5.68, 49.37], [3.38, 1.77, 49.71], [4.81, 5.8, 48.83], [3.0, 7.91, 48.39], [1.24, 3.34, 47.68], [3.02, 5.32, 47.33], [1.22, 0.88, 46.84], [1.22, 5.42, 46.82], [3.01, 8.18, 46.5], [4.8, 2.42, 46.26], [4.83, 6.95, 46.22], [3.02, 2.52, 45.78], [4.83, 4.49, 45.38], [3.02, 0.05, 44.64], [4.83, 2.03, 44.24], [3.02, 6.14, 43.81], [3.03, 2.15, 43.76], [4.83, 4.91, 43.48], [3.02, 7.67, 43.2], [3.02, 3.67, 43.14], [4.83, 7.79, 42.72], [3.02, 1.23, 42.32], [1.22, 5.33, 41.58], [3.02, 7.31, 41.19], [1.21, 2.88, 40.76], [1.22, 7.42, 40.7], [3.02, 1.65, 40.42], [4.83, 4.41, 40.15], [4.83, 0.41, 40.09], [3.02, 4.53, 39.66], [4.83, 6.5, 39.27], [3.02, 2.07, 38.53], [4.83, 4.04, 38.12], [3.0, 8.16, 37.68], [3.02, 4.13, 37.62], [4.88, 6.88, 37.43], [3.01, 1.15, 37.08], [3.01, 5.69, 37.11], [4.83, 1.21, 36.59], [3.01, 3.26, 36.16], [1.44, 7.2, 35.48], [3.01, 0.92, 34.98], [1.13, 4.73, 34.27], [1.15, 0.79, 34.56], [2.99, 3.84, 34.19], [4.93, 6.46, 34.12], [5.24, 2.21, 33.87], [3.01, 6.34, 33.43], [4.8, 8.25, 33.25], [6.8, 6.77, 50.66], [1.45, 0.12, 50.42], [6.42, 4.21, 50.08], [6.67, 8.56, 49.92], [1.57, 2.66, 49.5], [6.6, 5.68, 49.37], [7.0, 1.77, 49.71], [1.19, 5.8, 48.83], [6.62, 7.91, 48.39], [4.86, 3.34, 47.68], [6.64, 5.32, 47.33], [4.83, 0.88, 46.84], [4.83, 5.42, 46.82], [6.63, 8.18, 46.5], [1.19, 2.42, 46.26], [1.22, 6.95, 46.22], [6.64, 2.52, 45.78], [1.21, 4.49, 45.38], [6.64, 0.05, 44.64], [1.22, 2.03, 44.24], [6.64, 6.14, 43.81], [6.64, 2.15, 43.76], [1.22, 4.91, 43.48], [6.64, 7.67, 43.2], [6.64, 3.67, 43.14], [1.22, 7.79, 42.72], [6.64, 1.23, 42.32], [4.83, 5.33, 41.58], [6.64, 7.31, 41.19], [4.83, 2.88, 40.76], [4.83, 7.42, 40.7], [6.64, 1.65, 40.42], [1.21, 4.41, 40.15], [1.22, 0.41, 40.09], [6.64, 4.53, 39.66], [1.21, 6.5, 39.27], [6.64, 2.07, 38.53], [1.21, 4.02, 38.13], [6.66, 8.11, 37.74], [6.65, 4.12, 37.64], [1.21, 6.87, 37.37], [6.65, 1.1, 37.11], [6.66, 5.67, 37.03], [1.21, 1.22, 36.57], [6.64, 3.16, 36.25], [4.66, 7.24, 35.59], [6.64, 0.52, 35.16], [4.81, 4.72, 34.31], [4.84, 0.79, 34.6], [6.62, 3.71, 34.36], [1.4, 6.44, 33.98], [0.84, 2.23, 33.82], [6.57, 6.52, 33.91], [1.15, 8.27, 33.21]], "largest_force_eV_per_A": 0.055}, "notes_on_the_results": {"warnings": ["The joined cell has rearranged, moving an atom of Tl in TlInTe₂ by 2.1 Å, and another search could end elsewhere."]}, "run_times": ["structure search with the learned potential PET-MAD and D3 (156 atoms): 485 s on 16 vCPUs (AMD EPYC).", "r²SCAN+rVV10 potentials and edges of a bulk crystal in our DFT code, 2 runs (8 to 9 atoms): 8 s each on 16 vCPUs (AMD EPYC, Intel Xeon).", "HSE06 band edges of a bulk crystal in our DFT code, 2 runs (8 to 9 atoms): 9 to 12 s each on 16 vCPUs (AMD EPYC).", "r²SCAN+rVV10 relaxation of a slab in our DFT code, 3 runs (48 to 156 atoms): 78 to 702 s each on 16 vCPUs (Intel Xeon).", "r²SCAN+rVV10 single point of a slab in our DFT code, 3 runs (48 to 156 atoms): 80 to 474 s each on 16 vCPUs (Intel Xeon)."]}